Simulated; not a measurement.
{"series": "Selective deposition: each precursor on a layer of Si(nPr)(OMe)₃ [trimethoxy(propyl)silane] on bare C54-TiSi₂(001)", "what_changes": "the precursor", "about": "These values are gathered from the members' own records, and the series may have further members that aren't given here. A pair of members is compared in the methods that have both. The methods disagree on it if two put it in opposite orders, each by more than any stated margin, and it's otherwise too close to tell if one is within that margin. Signs are counted likewise. A percentage is null where the mean size is within the margin. Agreement between methods doesn't show that they're right.", "quantities": [{"quantity": "the whole precursor's adsorption energy on the full layer, in eV", "methods_and_checks": ["Plane-wave PAW DFT on slabs in the DFT code. Learned potentials proposed the structures, r²SCAN+rVV10 converged them, and any other method is a single point on those. Energies have no zero-point terms. Each member has the fastest of its searched reactions, by transition-state theory at 250 °C and 10 Pa, so the sort can change along the series. A product can fall back until its by-product leaves, or until a further step uses it up, which is assumed to take a second. An H atom that splits off an arriving molecule on a metal is assumed not to return. The layer is one packing in a small periodic cell, on an ideal slab, and a missing molecule repeats in every cell. A real layer has a range of gaps, and boundaries and dirt, and can spread aside to make room. A co-reactant can also change it, as by hydrolysing a silane's remaining ligands. So these numbers don't say whether a real film grows. No barrier in a layer has been checked against a measurement. Forty cases on layers were searched again, from another seed and with twice the effort. In r²SCAN+rVV10, 76 bound states moved by 0.06 eV on average (5% of the binding), and three were lower by 0.2 to 0.9 eV. 126 reactions' tops moved by 0.15 eV (13% of their mean distance from the gas's level): 12 were lower by 0.2 to 1.3 eV, and 14 higher by 0.2 to 1.0. So the fastest rate at 250 °C moved over a hundredfold on 17 of 75 faces. Both searches share their potentials and their rules for sites, and can miss the same path. These are calculated steps on ideal slabs, and no forecast of whether or where a film grows, even where the methods agree. A rule that we built on such steps called 22 of 50 published cases of selective deposition rightly (44%), where always saying “no selectivity” gets 25."], "members": [{"member": "Hf(NMe₂)₄ [tetrakis(dimethylamido)hafnium]", "r²SCAN+rVV10": -0.79, "rev-vdW-DF2": -0.67, "optB88-vdW": -1.02}, {"member": "HfCl₄ [hafnium tetrachloride]", "r²SCAN+rVV10": -1.35, "rev-vdW-DF2": -1.21, "optB88-vdW": -1.4}, {"member": "MoCl₅ [molybdenum pentachloride]", "r²SCAN+rVV10": -5.31, "rev-vdW-DF2": -5.0, "optB88-vdW": -5.04}, {"member": "MoO₂Cl₂ [dichlorodioxomolybdenum]", "r²SCAN+rVV10": -4.86, "rev-vdW-DF2": -4.36, "optB88-vdW": -4.5}, {"member": "Ru(tmm)(CO)₃ [tricarbonyl(trimethylenemethane)ruthenium]", "r²SCAN+rVV10": -0.74, "rev-vdW-DF2": -0.6, "optB88-vdW": -0.89}], "agreement": {"margin": 0.1, "all methods": {"on_each_member's_sign": {"agree": 5, "disagree": 0}, "on_each_pair's_order": {"agree": 9, "disagree": 0, "too_close_to_tell": 1}}, "rev-vdW-DF2 against r²SCAN+rVV10": {"on_each_member's_sign": {"agree": 5, "disagree": 0}, "on_each_pair's_order": {"agree": 9, "disagree": 0, "too_close_to_tell": 1}, "mean_difference": 0.242, "mean_absolute_difference_as_percent_of_the_mean_size": 9.3, "mean_absolute_difference_in_changes_between_members_as_percent_of_their_mean_size": 7.0}, "optB88-vdW against r²SCAN+rVV10": {"on_each_member's_sign": {"agree": 5, "disagree": 0}, "on_each_pair's_order": {"agree": 9, "disagree": 0, "too_close_to_tell": 1}, "mean_difference": 0.04, "mean_absolute_difference_as_percent_of_the_mean_size": 8.1, "mean_absolute_difference_in_changes_between_members_as_percent_of_their_mean_size": 12.1}}}, {"quantity": "the energy of the fastest reaction's top on the full layer, from the reactants, in eV", "methods_and_checks": ["Plane-wave PAW DFT on slabs in the DFT code. Learned potentials proposed the structures, r²SCAN+rVV10 converged them, and any other method is a single point on those. Energies have no zero-point terms. Each member has the fastest of its searched reactions, by transition-state theory at 250 °C and 10 Pa, so the sort can change along the series. A product can fall back until its by-product leaves, or until a further step uses it up, which is assumed to take a second. An H atom that splits off an arriving molecule on a metal is assumed not to return. The layer is one packing in a small periodic cell, on an ideal slab, and a missing molecule repeats in every cell. A real layer has a range of gaps, and boundaries and dirt, and can spread aside to make room. A co-reactant can also change it, as by hydrolysing a silane's remaining ligands. So these numbers don't say whether a real film grows. No barrier in a layer has been checked against a measurement. Forty cases on layers were searched again, from another seed and with twice the effort. In r²SCAN+rVV10, 76 bound states moved by 0.06 eV on average (5% of the binding), and three were lower by 0.2 to 0.9 eV. 126 reactions' tops moved by 0.15 eV (13% of their mean distance from the gas's level): 12 were lower by 0.2 to 1.3 eV, and 14 higher by 0.2 to 1.0. So the fastest rate at 250 °C moved over a hundredfold on 17 of 75 faces. Both searches share their potentials and their rules for sites, and can miss the same path. These are calculated steps on ideal slabs, and no forecast of whether or where a film grows, even where the methods agree. A rule that we built on such steps called 22 of 50 published cases of selective deposition rightly (44%), where always saying “no selectivity” gets 25."], "members": [{"member": "Hf(NMe₂)₄ [tetrakis(dimethylamido)hafnium]", "note": "Hf(NMe₂)₄ → C₈H₂₃HfN₄* + H*, by C–H scission.", "r²SCAN+rVV10": 0.11, "rev-vdW-DF2": 0.27, "optB88-vdW": 0.03}, {"member": "HfCl₄ [hafnium tetrachloride]", "note": "HfCl₄ → HfCl₃* + Cl*. Its top is a constrained structure, and no saddle. Somewhere on its path inhibitors have moved across the face, with no barrier calculated for that.", "r²SCAN+rVV10": -2.71, "rev-vdW-DF2": -2.48, "optB88-vdW": -2.61}, {"member": "MoCl₅ [molybdenum pentachloride]", "note": "MoCl₅ → its products* (Mo–Cl parted). It's taken to have no barrier, which DFT didn't test."}, {"member": "MoO₂Cl₂ [dichlorodioxomolybdenum]", "note": "No further reaction was searched, since in the learned potential the precursor reacts freely with the face itself. The products of scission of its Mo–Cl bond didn't keep their bonds as DFT relaxed them."}, {"member": "Ru(tmm)(CO)₃ [tricarbonyl(trimethylenemethane)ruthenium]", "note": "Ru(tmm)(CO)₃ → Ru(tmm)(CO)₂* + CO*. Its top is a constrained structure, and no saddle. Somewhere on its path inhibitors have moved across the face, with no barrier calculated for that.", "r²SCAN+rVV10": -0.52, "rev-vdW-DF2": -0.33, "optB88-vdW": -0.55}], "agreement": {"margin": 0.1, "all methods": {"on_each_member's_sign": {"agree": 2, "disagree": 0, "too_close_to_tell": 1}, "on_each_pair's_order": {"agree": 3, "disagree": 0}}, "rev-vdW-DF2 against r²SCAN+rVV10": {"on_each_member's_sign": {"agree": 3, "disagree": 0}, "on_each_pair's_order": {"agree": 3, "disagree": 0}, "mean_difference": 0.193, "mean_absolute_difference_as_percent_of_the_mean_size": 17.4, "mean_absolute_difference_in_changes_between_members_as_percent_of_their_mean_size": 2.5}, "optB88-vdW against r²SCAN+rVV10": {"on_each_member's_sign": {"agree": 2, "disagree": 0, "too_close_to_tell": 1}, "on_each_pair's_order": {"agree": 3, "disagree": 0}, "mean_difference": -0.00333, "mean_absolute_difference_as_percent_of_the_mean_size": 6.3, "mean_absolute_difference_in_changes_between_members_as_percent_of_their_mean_size": 6.4}}}, {"quantity": "the whole precursor's adsorption energy on the layer with one molecule missing, in eV", "methods_and_checks": ["Plane-wave PAW DFT on slabs in the DFT code. Learned potentials proposed the structures, r²SCAN+rVV10 converged them, and any other method is a single point on those. Energies have no zero-point terms. Each member has the fastest of its searched reactions, by transition-state theory at 250 °C and 10 Pa, so the sort can change along the series. A product can fall back until its by-product leaves, or until a further step uses it up, which is assumed to take a second. An H atom that splits off an arriving molecule on a metal is assumed not to return. The layer is one packing in a small periodic cell, on an ideal slab, and a missing molecule repeats in every cell. A real layer has a range of gaps, and boundaries and dirt, and can spread aside to make room. A co-reactant can also change it, as by hydrolysing a silane's remaining ligands. So these numbers don't say whether a real film grows. No barrier in a layer has been checked against a measurement. Forty cases on layers were searched again, from another seed and with twice the effort. In r²SCAN+rVV10, 76 bound states moved by 0.06 eV on average (5% of the binding), and three were lower by 0.2 to 0.9 eV. 126 reactions' tops moved by 0.15 eV (13% of their mean distance from the gas's level): 12 were lower by 0.2 to 1.3 eV, and 14 higher by 0.2 to 1.0. So the fastest rate at 250 °C moved over a hundredfold on 17 of 75 faces. Both searches share their potentials and their rules for sites, and can miss the same path. These are calculated steps on ideal slabs, and no forecast of whether or where a film grows, even where the methods agree. A rule that we built on such steps called 22 of 50 published cases of selective deposition rightly (44%), where always saying “no selectivity” gets 25."], "members": [{"member": "Hf(NMe₂)₄ [tetrakis(dimethylamido)hafnium]", "r²SCAN+rVV10": -3.47, "rev-vdW-DF2": -3.2, "optB88-vdW": -3.44}, {"member": "HfCl₄ [hafnium tetrachloride]", "r²SCAN+rVV10": -3.91, "rev-vdW-DF2": -3.65, "optB88-vdW": -3.74}, {"member": "MoCl₅ [molybdenum pentachloride]", "r²SCAN+rVV10": -8.01, "rev-vdW-DF2": -7.5, "optB88-vdW": -7.58}, {"member": "MoO₂Cl₂ [dichlorodioxomolybdenum]", "r²SCAN+rVV10": -5.08, "rev-vdW-DF2": -4.62, "optB88-vdW": -4.73}, {"member": "Ru(tmm)(CO)₃ [tricarbonyl(trimethylenemethane)ruthenium]", "r²SCAN+rVV10": -3.27, "rev-vdW-DF2": -3.09, "optB88-vdW": -3.17}], "agreement": {"margin": 0.1, "all methods": {"on_each_member's_sign": {"agree": 5, "disagree": 0}, "on_each_pair's_order": {"agree": 10, "disagree": 0}}, "rev-vdW-DF2 against r²SCAN+rVV10": {"on_each_member's_sign": {"agree": 5, "disagree": 0}, "on_each_pair's_order": {"agree": 10, "disagree": 0}, "mean_difference": 0.336, "mean_absolute_difference_as_percent_of_the_mean_size": 7.1, "mean_absolute_difference_in_changes_between_members_as_percent_of_their_mean_size": 7.8}, "optB88-vdW against r²SCAN+rVV10": {"on_each_member's_sign": {"agree": 5, "disagree": 0}, "on_each_pair's_order": {"agree": 10, "disagree": 0}, "mean_difference": 0.216, "mean_absolute_difference_as_percent_of_the_mean_size": 4.5, "mean_absolute_difference_in_changes_between_members_as_percent_of_their_mean_size": 9.5}}}, {"quantity": "the energy of the fastest reaction's top on the layer with one molecule missing, from the reactants, in eV", "methods_and_checks": ["Plane-wave PAW DFT on slabs in the DFT code. Learned potentials proposed the structures, r²SCAN+rVV10 converged them, and any other method is a single point on those. Energies have no zero-point terms. Each member has the fastest of its searched reactions, by transition-state theory at 250 °C and 10 Pa, so the sort can change along the series. A product can fall back until its by-product leaves, or until a further step uses it up, which is assumed to take a second. An H atom that splits off an arriving molecule on a metal is assumed not to return. The layer is one packing in a small periodic cell, on an ideal slab, and a missing molecule repeats in every cell. A real layer has a range of gaps, and boundaries and dirt, and can spread aside to make room. A co-reactant can also change it, as by hydrolysing a silane's remaining ligands. So these numbers don't say whether a real film grows. No barrier in a layer has been checked against a measurement. Forty cases on layers were searched again, from another seed and with twice the effort. In r²SCAN+rVV10, 76 bound states moved by 0.06 eV on average (5% of the binding), and three were lower by 0.2 to 0.9 eV. 126 reactions' tops moved by 0.15 eV (13% of their mean distance from the gas's level): 12 were lower by 0.2 to 1.3 eV, and 14 higher by 0.2 to 1.0. So the fastest rate at 250 °C moved over a hundredfold on 17 of 75 faces. Both searches share their potentials and their rules for sites, and can miss the same path. These are calculated steps on ideal slabs, and no forecast of whether or where a film grows, even where the methods agree. A rule that we built on such steps called 22 of 50 published cases of selective deposition rightly (44%), where always saying “no selectivity” gets 25."], "members": [{"member": "Hf(NMe₂)₄ [tetrakis(dimethylamido)hafnium]", "note": "Hf(NMe₂)₄ → Hf(NMe₂)₃* + NMe₂*.", "r²SCAN+rVV10": -2.76, "rev-vdW-DF2": -2.56, "optB88-vdW": -2.79}, {"member": "HfCl₄ [hafnium tetrachloride]", "note": "HfCl₄ → its products* (Hf–Cl parted). It's taken to have no barrier, which DFT didn't test. Somewhere on its path other bonds changed too, or an inhibitor was pushed up."}, {"member": "MoCl₅ [molybdenum pentachloride]", "note": "MoCl₅ → MoCl₄* + Cl*. Its top is a constrained structure, and no saddle.", "r²SCAN+rVV10": -7.9, "rev-vdW-DF2": -7.4, "optB88-vdW": -7.47}, {"member": "MoO₂Cl₂ [dichlorodioxomolybdenum]", "note": "MoO₂Cl₂ → MoO₂Cl* + Cl*, where the product has changes beyond this equation (1 more Cl parted from the Mo). It's taken to have no barrier, which DFT didn't test. Somewhere on its path inhibitors have moved across the face, with no barrier calculated for that. Somewhere on its path other bonds changed too, or an inhibitor was pushed up."}, {"member": "Ru(tmm)(CO)₃ [tricarbonyl(trimethylenemethane)ruthenium]", "note": "No further reaction was searched, since in the learned potential the precursor reacts freely with the face itself. The products of scission of its Ru–tmm bond didn't keep their bonds as DFT relaxed them."}], "agreement": {"margin": 0.1, "all methods": {"on_each_member's_sign": {"agree": 2, "disagree": 0}, "on_each_pair's_order": {"agree": 1, "disagree": 0}}, "rev-vdW-DF2 against r²SCAN+rVV10": {"on_each_member's_sign": {"agree": 2, "disagree": 0}, "on_each_pair's_order": {"agree": 1, "disagree": 0}, "mean_difference": 0.35, "mean_absolute_difference_as_percent_of_the_mean_size": 6.6, "mean_absolute_difference_in_changes_between_members_as_percent_of_their_mean_size": 5.8}, "optB88-vdW against r²SCAN+rVV10": {"on_each_member's_sign": {"agree": 2, "disagree": 0}, "on_each_pair's_order": {"agree": 1, "disagree": 0}, "mean_difference": 0.2, "mean_absolute_difference_as_percent_of_the_mean_size": 4.3, "mean_absolute_difference_in_changes_between_members_as_percent_of_their_mean_size": 8.9}}}]}